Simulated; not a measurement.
{"what": "One Ar atom of 50 eV hits a rearranged form of amorphous Si₃N₄ with F and NH, at 30° from the normal, as an ion from a plasma would", "aimed_at": "point 1 of an evenly scattered sequence, travelling at 198° from the x axis", "series": "Other records change one of the energy, the projectile, the angle, the aim and the surface.", "method": "Born–Oppenheimer dynamics on r²SCAN forces from plane-wave PAW DFT in VASP, at a cutoff of 400 eV, with the PAW files Si_GW, N_GW_new, H_GW, F_GW_new and Ar_GW, the Γ point, Gaussian smearing of 0.08 eV and no dipole correction. Our script moved the atoms by velocity Verlet, with a varying time step. The slab was relaxed in r²SCAN, to forces of 0.02 eV/Å, and starts at rest, with no thermal or zero-point motion. The Ar arrives as a neutral atom with 50 eV far from the surface, and stands for an ion that has been neutralised on its way in. The atoms at the slab's back are on weak springs, with friction and a mass of at least 16 daltons, so that they take up the shock as a deep solid would. Atoms over 6.1 Å to the side of the first contact have a weaker friction, which takes up what would have spread sideways, unless the projectile has touched them or they're off their sites. Spin-polarised states are tried as atoms come loose. They're also tried every 70 steps while a bond is broken. If a trial's state is lower, and the atom or group that gains the moment is loose, that gets the difference back as motion, having been pulled back by too high a state. Otherwise the difference is lost. Whatever comes clear of the slab is taken out of the cell, and its energy is corrected for the rest of its way by calculating it and the slab apart. The run ends 60 fs after the last atom had 1 eV or was on its way out, or at a limit of time or steps. It goes on for up to 510 fs after the hardest collision while a halogen, or a projectile heavier than He, is driven in and most of the energy is potential, since it may then rebound. If a bond has changed, an atom other than H is over 2 Å from its place, or the slab has gained or lost an atom, it's then relaxed with its back held, which is a sudden quench.", "surface": "The slab was cut from a glass that learned NEP potentials quenched from the melt, and that r²SCAN+rVV10 relaxed to zero stress. Its lower part is held, and the cut bonds there are capped with H. The learned PET-MAD-S 1.6 annealed both the glass and the slab's top, and r²SCAN+rVV10 then chose among several forms. This is one patch of 1.2 nm² of one glass, whose sites differ from each other and from other patches'. Its top has tetrahedra that share an edge, which may be unusually reactive. All that, and any count in its name, describes the surface as it was first made. A further search with nothing added, on learned potentials and then in DFT, found a rearranged form, which is the start here. Its energy against the first, in eV a cell, is -0.44 in r²SCAN+rVV10, -0.82 in RPBE and -0.46 in rev-vdW-DF2. Back bonds broken: 2 Si–N. New ones: 2 Si–N. Pairs of tetrahedra that share an edge, which may be unusually reactive: 6, against 5 at first. A real surface needn't have this form. For this impact it was repeated sideways, to 2 times the area. The cell is Si₆₂N₈₂F₁₀H₃₆, over 233 Å², and 8.8 Å thick. Here only 54 atoms count as its back, and the rest are free.", "known_errors": "This is one trajectory, and no yield or mean. The first collision changes smoothly with the aim and the energy, but what leaves and what damage stays can change wholly with a shift of a few tenths of an Å, as a real surface's vibrations would bring. The surface is undamaged, where one under a plasma is soon disordered. The electrons stay in their ground state, so an ion's neutralisation energy and any heating of the electrons are left out. Along the part of its path that lies no more than 1 Å outside the slab, Lindhard and Scharff's formula puts the projectile's loss to them at 1.9 eV (4% of its energy), which is only a rough guide for so slow an atom, and ignores the slab's gap, which should lessen it. The usual cells' sizes and frictions were tested with the learned potential NEP89 and a ZBL repulsion, on 780 impacts of Ar at 25 to 75 eV on 13 surfaces, against cells of about 800 to 1,500 atoms, which for the amorphous ones were wider but no deeper. The projectile's fate was the same in 97%, and the energy that it kept differed by a mean 0.4% of the impact's. Where either cell lost an atom off its top, both lost as many in about 70%. The counts of broken bonds differed by 28% of their mean. This sort of impact hasn't been checked against measurements.", "doubts": ["Some of these results are doubtful; see the notes after them."], "depths": "Depths count down from the host's top, which is the highest atom of its own elements in the slab at rest, outside any loose molecule, and are negative above that. Bonds are judged by distance.", "first_atoms_near_the_line_of_flight_in_r²SCAN": [{"atom": "N", "depth_Å": 0.98, "off_the_line_by_Å": 0.63, "bonded_to": "2 Si and 1 H", "its_shortest_bond_Å": 1.02, "Bader_charge_e": -2.07}, {"atom": "H", "depth_Å": 0.75, "off_the_line_by_Å": 1.27, "bonded_to": "1 N", "its_shortest_bond_Å": 1.02, "Bader_charge_e": 0.53}, {"atom": "Si", "depth_Å": 1.52, "off_the_line_by_Å": 0.64, "bonded_to": "3 N and 1 F", "its_shortest_bond_Å": 1.6, "Bader_charge_e": 3.14}, {"atom": "F", "depth_Å": 0.37, "off_the_line_by_Å": 1.93, "bonded_to": "1 Si", "its_shortest_bond_Å": 1.6, "Bader_charge_e": -0.85}], "outcome_in_r²SCAN": "The Ar is reflected, and keeps 2.43 eV (4.9% of its energy). Nothing else leaves within 315 fs. The impact reaches the slab's back, so the slab wasn't relaxed.", "the_trajectory_in_r²SCAN": {"fs": 315, "steps": 400, "the_projectile's_greatest_depth_Å": 0.38, "its_closest_approaches_Å": {"F": 1.69, "H": 1.81, "N": 1.56, "Si": 1.6}, "falls_to_a_lower_electronic_state": ["0.01 eV at 60 fs"], "what_came_clear": [{"what": "Ar", "through": "the top", "clear_after_fs": 163, "kinetic_energy_far_away_eV": 2.43, "degrees_from_the_normal": 28, "turned_by_degrees": 122, "cost_of_the_rest_of_its_way_when_taken_out_eV": 0.02}], "greatest_kinetic_energy_of_one_of_the_slab's_atoms_eV": {"Si": {"in_the_trajectory": 5.89, "from_a_head-on_collision_of_two_free_atoms": 48.48}, "N": {"in_the_trajectory": 18.34, "from_a_head-on_collision_of_two_free_atoms": 38.44}, "F": {"in_the_trajectory": 8.45, "from_a_head-on_collision_of_two_free_atoms": 43.68}, "H": {"in_the_trajectory": 3.16, "from_a_head-on_collision_of_two_free_atoms": 4.8}}, "where_the_energy_is_at_the_end_eV": {"the_motion_of_all_that_left": 2.43, "the_motion_of_all_that_stayed": 7.63, "potential_energy": 18.18, "taken_up_by_friction": 22.01, "lost_in_changes_of_electronic_state": 0.01, "lost_by_the_total's_error": -0.27}, "some_steps": {"columns": ["fs", "the projectile's depth, Å", "its kinetic energy, eV", "its nearest atom, Å", "the slab's kinetic energy, eV", "the potential energy, eV"], "rows": [[0.8, -3.24, 50.0, "H 3.04", 0.0, 0.0], [5.0, -2.68, 49.93, "H 2.69", 0.0, 0.07], [9.2, -2.12, 49.68, "H 2.48", 0.0, 0.3], [13.4, -1.56, 49.07, "H 2.45", 0.02, 0.89], [17.7, -1.01, 46.51, "N 2.06", 0.12, 3.31], [22.2, -0.48, 36.03, "N 1.61", 2.45, 11.5], [24.2, -0.28, 29.6, "N 1.56", 6.42, 13.98], [28.0, 0.0, 21.55, "N 1.77", 17.09, 11.27], [51.1, 0.34, 2.46, "Si 2.44", 23.67, 23.77], [89.9, -0.16, 1.71, "N 2.46", 15.69, 29.25], [110.1, -0.66, 2.08, "F 2.59", 14.03, 28.39], [146.5, -1.74, 2.44, "F 3.29", 13.11, 25.73], [186.8, null, null, null, 10.95, 24.06], [307.2, null, null, null, 8.49, 17.72]]}}, "the_hardest_collision": {"about": "The step with the greatest force on the projectile, before anything had left. Its potential energy counts from the slab at rest and the projectile far away, and is a single point in each method on r²SCAN's structures.", "fs": 24.2, "depth_Å": -0.28, "nearest_atom": "N", "distance_Å": 1.56, "r²SCAN_force_eV_per_Å": 34.9, "the_projectile's_kinetic_energy_eV": 29.6, "potential_energy_eV": {"r²SCAN": 13.98, "r²SCAN+rVV10": 13.81, "PBEsol": 13.12, "RPBE": 14.24}, "the_methods'_spread": "1.12 eV, which is 2% of the impact's energy"}, "starting_structure": {"about": "36 atoms at and beneath the first contact, relaxed in r²SCAN. All places are in Cartesian Å, with x and y from the aim, and z from the host's top. The line of flight crosses x = y = 0 at z = 2.67.", "cell": [[-10.136, 10.854, 0.0], [-11.321, -10.854, 0.0], [0.0, 0.0, 22.8]], "r²SCAN_gap_on_these_k-points_eV": 4.48, "atoms": ["H 1.49 -0.95 0.65", "F -4.29 2.34 0.61", "N 1.28 -0.20 0.00", "F 1.65 -3.77 -0.33", "F -3.66 -1.54 -0.37", "H -2.06 2.84 -0.58", "N 3.06 2.09 -0.68", "H -1.74 0.68 -0.75", "Si -4.23 2.18 -0.97", "N -1.41 -0.26 -0.98", "H -1.80 -3.53 -0.99", "Si 2.36 0.56 -1.05", "N -2.57 2.37 -1.32", "Si 0.22 -0.36 -1.37", "N -5.17 0.78 -1.45", "Si -2.55 -1.38 -1.52", "N -1.79 -2.87 -1.76", "N 0.68 3.47 -1.82", "N 3.39 -0.63 -1.93", "N 1.11 0.87 -2.20", "N 0.69 -1.73 -2.31", "N 0.16 -4.61 -2.41", "Si -0.39 -2.98 -2.75", "Si -2.07 2.64 -2.95", "Si 2.30 -1.60 -2.96", "N -3.25 -0.99 -3.03", "Si 0.71 2.27 -3.12", "N -0.81 1.72 -3.71", "N -3.40 2.07 -3.86", "Si -3.94 -2.42 -3.90", "Si -3.72 0.37 -4.04", "N -0.60 -2.65 -4.40", "N 2.69 -0.82 -4.55", "Si -1.13 1.01 -5.31", "N -2.61 0.09 -5.33", "Si -0.19 -1.79 -5.86"]}, "notes_on_the_results": {"doubts": ["The run reached its limit of steps at 315 fs, while an atom was still fast or loose or might rebound, so more might yet have happened."]}, "run_times": ["r²SCAN relaxation in VASP, 2 runs (190 atoms): 3,212 to 3,741 s each on 32 vCPUs (AMD EPYC, Intel Xeon).", "single points of a free atom or molecule in VASP, in several spin states (r²SCAN) (1 atoms): 32 s on 16 vCPUs (AMD EPYC).", "a leg of a r²SCAN trajectory in VASP, 5 runs (191 atoms): 3,549 to 7,449 s each on 32 vCPUs (AMD EPYC).", "single points in VASP (r²SCAN, r²SCAN+rVV10, PBEsol, RPBE), 2 runs (190 to 191 atoms): 418 to 456 s each on 32 vCPUs (AMD EPYC, Intel Xeon).", "single points of a free atom or molecule in VASP, in several spin states (r²SCAN, r²SCAN+rVV10, PBEsol, RPBE) (1 atoms): 54 s on 16 vCPUs (AMD EPYC).", "r²SCAN single point in VASP, with Bader's charges by critic2 (190 atoms): 361 s on 32 vCPUs (AMD EPYC)."]}